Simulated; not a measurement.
{"material": "P4₂/m PdS(110) on Pm-3m TlCl(110)", "family": "junctions of semiconductors and insulators", "design": {"substrate": "TlCl", "film": "PdS", "fit": 1}, "method": "One abrupt interface between two stoichiometric slabs in vacuum, at 0 K, with the film strained to the substrate. Indices are on the axes of each space group's standard setting. Each crystal was relaxed beforehand in r²SCAN+rVV10 in VASP. The learned potential PET-MAD ranked its faces and endings, and with D3 chose the arrangement, and but for magnetic metals and some other magnets set the film's thinning and inner displacements and each slab's far face, which DFT holds as they are. r²SCAN+rVV10 in our DFT code (PAW, 480 eV, dipole correction) relaxed up to 6 Å on each side of the interface, and the same atoms of each slab alone, for up to three pairs of endings. The values are those of the pair with the highest work of separation less the cost of its two cuts, which is the potential's less what the bare slabs gain in DFT. Band edges are those of the unstrained bulk crystals in HSE06, plus any spin–orbit shift, lined up by the atoms' potentials in each slab's middle, and followed to the interface along any field there. The spin–orbit shifts of TlCl and PdS are HSE06's own, on that build. They're how far the whole zone's edges move, against the mean potential, when the coupling is turned on.", "check_against_measurements": {"summary": "The valence offsets were compared with published measurements on 103 pairs, whatever face was measured, and the conduction offsets on 40, many of them derived from measured gaps. They were 0.91 and 0.93 eV off (root mean square). Half of the valence offsets were within 0.38 eV, but 19 missed by over 1 eV, and the worst by 3.9 eV. Sorted afterwards, those with a face that is said to be made neutral by a partly filled plane, or with a warning of a field, did no better than predicting no change, and those with a gap of over 6 eV were about 1.2 eV off. The work and the dipole are unchecked. About a fifth of the library was added after this comparison: most of its magnets, ordered alloys and semimetals, every crystal of over 24 atoms, and those with Pr, Nd or a noble gas.", "properties": {"valence offset": {"bar": "missed, with a mean error in a change of 0.92 eV, against a bar of 0.35 and 1.76 for predicting no change", "least_change_taken_as_resolved": "0.95 eV"}, "conduction offset": {"bar": "missed, with a mean error in a change of 0.70 eV, against a bar of 0.35 and 1.42 for predicting no change", "least_change_taken_as_resolved": "0.95 eV"}}}, "warnings": ["Nothing tests how far the two crystals would react in time, or whether this interface could be grown. Other faces, endings or oxygen contents can give very different values."], "caution": "Some of these results are doubtful; see the notes after them.", "substrate": {"formula": "TlCl", "space_group": "Pm-3m", "lattice_lengths_A": [3.796, 3.796, 3.796], "face": "(110)", "cells_in_the_ending": 1, "outer_planes_before_relaxing": "TlCl, TlCl at 2.7 Å", "on_the_relaxed_bare_face": "each element's outermost atom lies at a depth of 0.0 Å for Tl and 0.0 Å for Cl", "hse06_gap_eV": 2.22, "r2scan_rvv10_gap_without_spin_orbit_coupling_eV": 2.37, "spin_orbit_coupling_included": true, "bare_ionisation_energy_eV": 6.01, "bare_electron_affinity_eV": 3.79}, "film": {"formula": "PdS", "space_group": "P4_2/m", "lattice_lengths_A": [6.448, 6.448, 6.615], "face": "(110)", "cells_in_the_ending": 1, "outer_planes_before_relaxing": "PdS₂, Pd₂ at 1.2 Å, S₂ at 1.8 Å, Pd₂ at 2.3 Å (the cut goes through a plane of Pd₂S₄, and leaves it partly filled, with PdS₂)", "on_the_relaxed_bare_face": "each element's outermost atom lies at a depth of 0.0 Å for S and 0.4 Å for Pd", "note": "The lattice lengths are the unstrained crystal's, and the bare levels the strained film's.", "hse06_gap_eV": 0.86, "r2scan_rvv10_gap_without_spin_orbit_coupling_eV": 0.17, "spin_orbit_coupling_included": true, "bare_ionisation_energy_eV": 6.77, "bare_electron_affinity_eV": 5.91}, "fit": "1 cell of PdS(110) on 3 of TlCl(110), with [001] along [1-11], in 61.1 Å² and 122 atoms; the film is strained by +2.0% and −0.6% in the plane and −0.6% along its normal", "values": {"valence_offset_eV": -0.13, "conduction_offset_eV": -1.49, "work_of_separation_J_per_m2": 0.45, "shortest_distance_across_A": 2.69, "interface_dipole_eV": 0.63, "alignment": "between types I and II, as the two valence edges are nearly level"}, "standard_errors": {}, "definitions": {"valence_offset_eV": "The film's valence edge less the substrate's.", "conduction_offset_eV": "The film's conduction edge less the substrate's.", "work_of_separation_J_per_m2": "The energy to part the interface into two relaxed slabs, with the film still strained.", "shortest_distance_across_A": "The shortest distance between an atom of the substrate and one of the film.", "interface_dipole_eV": "How far joining raises the film's levels against the substrate's, from where a common vacuum level puts them."}, "search": ["the learned potential PET-MAD, with D3's dispersion, relaxed 32 placings, and has a work of separation of 0.43 J/m² for this one", "TlCl ends, before relaxing and in one cell of its face, in TlCl, TlCl at 2.7 Å", "PdS ends, before relaxing and in one cell of its face, in PdS₂, Pd₂ at 1.2 Å, S₂ at 1.8 Å, Pd₂ at 2.3 Å (the cut goes through a plane of Pd₂S₄, and leaves it partly filled, with PdS₂)"], "other_endings": [], "bonding": "shortest distance across 2.69 Å (Pd–Tl, the film's atom first); contacts within 1.17 times their covalent radii and 0.7 Å of both atoms' shortest: Pd–Tl 1.6 per nm² at 2.69 Å", "structure": {"cell_A": [[3.796, 5.369, 0.0], [-7.592, 5.369, 0.0], [0.0, 0.0, 56.0]], "symbols": "Tl Cl Tl Cl Tl Cl Tl Cl Tl Cl Tl Cl Tl Cl Tl Cl Tl Cl Tl Cl Tl Cl Tl Cl Tl Cl Tl Cl Tl Cl Tl Cl Tl Cl Tl Cl Tl Cl Tl Cl Tl Cl Pd S S Pd Pd S S Pd Pd S S Pd Pd S S Pd Pd S S Pd Pd S S Pd Pd S S Pd Pd S S Pd Pd S S Pd Pd S S Pd Pd S S Pd Pd S S Pd Pd S S Pd Pd S S Pd Pd S S Pd Pd S S Pd Pd S S Pd Pd S S Pd Pd S S Pd Pd S S Pd", "substrate_atoms": 42, "positions_from_the_learned_potential_A": [[-3.81, 5.37, 7.52], [-1.91, 8.06, 7.59], [-3.79, 8.05, 10.21], [-1.9, 5.37, 10.15], [-3.8, 5.37, 12.96], [-1.9, 8.05, 12.96], [-3.8, 8.05, 15.64], [-1.9, 5.37, 15.64], [-3.8, 5.37, 18.33], [-1.9, 8.05, 18.33], [-3.76, 8.27, 21.14], [-1.93, 5.22, 21.18], [-3.88, 5.46, 23.76], [-1.87, 8.11, 23.61], [3.79, 5.37, 7.52], [1.89, 2.69, 7.59], [0.0, 2.68, 10.21], [-5.7, 5.37, 10.15], [0.0, 0.0, 12.96], [1.9, 2.68, 12.96], [0.0, 2.68, 15.64], [-5.69, 5.37, 15.64], [0.0, 0.0, 18.33], [1.9, 2.68, 18.33], [0.07, 2.43, 21.41], [-5.6, 5.39, 20.99], [-3.46, 9.2, 25.65], [-5.36, 8.32, 23.91], [-0.01, 5.37, 7.52], [-1.91, 2.69, 7.59], [-3.79, 2.68, 10.21], [1.9, 5.37, 10.15], [0.0, 5.37, 12.96], [-1.9, 2.68, 12.96], [-3.8, 2.68, 15.64], [1.9, 5.37, 15.64], [0.0, 5.37, 18.33], [-1.9, 2.68, 18.33], [-0.06, 8.04, 20.88], [1.93, 5.39, 20.84], [0.53, 5.58, 23.6], [-0.34, 0.91, 24.32], [1.23, 5.16, 47.49], [-0.75, 4.64, 48.48], [1.07, 7.2, 48.48], [-1.07, 6.79, 47.44], [-1.08, 2.77, 47.12], [-4.92, 3.65, 46.86], [-3.18, 6.11, 46.86], [-4.82, 7.52, 46.15], [-3.01, 10.08, 46.16], [0.82, 3.39, 45.79], [-1.03, 0.77, 45.79], [-3.15, 4.24, 45.42], [0.65, 5.58, 44.89], [0.25, 7.73, 44.03], [-1.51, 5.23, 44.03], [-2.06, 7.49, 44.02], [-0.2, 2.15, 44.03], [-4.36, 7.3, 43.93], [-2.64, 9.73, 43.93], [2.82, 4.04, 42.98], [-4.82, 5.42, 42.7], [-1.07, 0.9, 42.25], [0.69, 3.38, 42.26], [-1.12, 4.82, 41.74], [0.77, 7.5, 41.74], [-3.08, 6.05, 41.23], [-4.84, 3.58, 41.23], [0.67, 1.54, 40.79], [-3.17, 8.29, 40.51], [-3.55, 10.39, 39.49], [-5.28, 7.94, 39.49], [1.72, 4.82, 39.48], [-3.97, 4.82, 39.48], [-0.6, 4.63, 39.46], [1.13, 7.07, 39.46], [-0.98, 6.72, 38.45], [-1.02, 2.73, 38.17], [-4.86, 3.58, 37.72], [-3.11, 6.06, 37.73], [-4.92, 7.51, 37.21], [-3.03, 10.19, 37.21], [0.71, 3.37, 36.69], [-1.04, 0.89, 36.7], [-3.13, 4.23, 36.26], [0.62, 5.6, 35.98], [0.25, 7.7, 34.96], [-1.48, 5.25, 34.96], [-2.07, 7.5, 34.95], [-0.18, 2.13, 34.95], [-4.4, 7.31, 34.93], [-2.67, 9.76, 34.93], [2.82, 4.04, 33.92], [-4.82, 5.42, 33.64], [-1.07, 0.9, 33.19], [0.69, 3.38, 33.2], [-1.12, 4.82, 32.68], [0.77, 7.5, 32.68], [-3.08, 6.05, 32.16], [-4.84, 3.58, 32.17], [0.67, 1.54, 31.73], [-3.17, 8.28, 31.49], [-3.54, 10.37, 30.49], [-5.27, 7.94, 30.48], [1.72, 4.82, 30.43], [-3.97, 4.81, 30.4], [-0.59, 4.6, 30.4], [1.12, 7.08, 30.42], [-0.98, 6.7, 29.39], [-0.99, 2.68, 29.12], [-4.93, 3.55, 28.68], [-3.1, 6.09, 28.64], [-4.89, 7.51, 28.23], [-3.13, 10.04, 28.23], [0.77, 3.28, 27.62], [2.68, 6.12, 27.77], [-3.16, 4.17, 27.3], [0.55, 5.53, 27.03], [0.5, 7.63, 25.96], [-1.4, 4.82, 25.89], [-0.99, 2.53, 26.25]], "relaxed_positions_A": [[-3.81, 5.37, 7.52], [-1.91, 8.06, 7.59], [-3.79, 8.05, 10.21], [-1.9, 5.37, 10.15], [-3.8, 5.37, 12.96], [-1.9, 8.05, 12.96], [-3.8, 8.05, 15.64], [-1.9, 5.37, 15.64], [-3.8, 5.37, 18.33], [-1.9, 8.05, 18.33], [-3.77, 8.31, 21.16], [-1.89, 5.22, 21.18], [-3.83, 5.39, 23.64], [-1.91, 8.06, 23.63], [3.79, 5.37, 7.52], [1.89, 2.69, 7.59], [0.0, 2.68, 10.21], [-5.7, 5.37, 10.15], [0.0, 0.0, 12.96], [1.9, 2.68, 12.96], [0.0, 2.68, 15.64], [-5.69, 5.37, 15.64], [0.0, 0.0, 18.33], [1.9, 2.68, 18.33], [0.14, 2.33, 21.36], [-5.58, 5.37, 20.97], [-3.37, 9.28, 25.54], [-5.34, 8.11, 24.2], [-0.01, 5.37, 7.52], [-1.91, 2.69, 7.59], [-3.79, 2.68, 10.21], [1.9, 5.37, 10.15], [0.0, 5.37, 12.96], [-1.9, 2.68, 12.96], [-3.8, 2.68, 15.64], [1.9, 5.37, 15.64], [0.0, 5.37, 18.33], [-1.9, 2.68, 18.33], [0.01, 8.05, 20.82], [1.94, 5.42, 20.81], [0.6, 5.41, 23.53], [-0.25, 0.59, 23.93], [1.16, 5.17, 47.41], [-0.81, 4.65, 48.4], [1.01, 7.21, 48.4], [-1.13, 6.8, 47.36], [-1.14, 2.78, 47.04], [-4.98, 3.65, 46.78], [-3.25, 6.11, 46.78], [-4.88, 7.53, 46.07], [-3.07, 10.09, 46.08], [0.76, 3.4, 45.71], [-1.09, 0.78, 45.71], [-3.21, 4.25, 45.34], [0.59, 5.59, 44.81], [0.19, 7.74, 43.95], [-1.58, 5.24, 43.95], [-2.12, 7.5, 43.93], [-0.27, 2.16, 43.95], [-4.42, 7.31, 43.85], [-2.71, 9.74, 43.85], [2.76, 4.05, 42.9], [-4.88, 5.42, 42.62], [-1.13, 0.91, 42.17], [0.63, 3.39, 42.18], [-1.18, 4.83, 41.66], [0.71, 7.51, 41.66], [-3.15, 6.06, 41.14], [-4.9, 3.58, 41.15], [0.6, 1.55, 40.71], [-3.24, 8.29, 40.43], [-3.61, 10.39, 39.41], [-5.34, 7.94, 39.41], [1.66, 4.83, 39.4], [-4.04, 4.83, 39.4], [-0.66, 4.63, 39.38], [1.07, 7.08, 39.38], [-1.04, 6.73, 38.37], [-1.08, 2.74, 38.09], [-4.92, 3.59, 37.64], [-3.17, 6.07, 37.65], [-4.98, 7.52, 37.13], [-3.09, 10.19, 37.13], [0.65, 3.38, 36.61], [-1.11, 0.9, 36.61], [-3.19, 4.23, 36.18], [0.56, 5.61, 35.9], [0.19, 7.71, 34.88], [-1.54, 5.26, 34.88], [-2.14, 7.51, 34.87], [-0.24, 2.14, 34.86], [-4.46, 7.32, 34.85], [-2.73, 9.77, 34.85], [2.76, 4.05, 33.84], [-4.88, 5.42, 33.56], [-1.13, 0.91, 33.11], [0.63, 3.39, 33.12], [-1.18, 4.83, 32.6], [0.71, 7.51, 32.6], [-3.15, 6.06, 32.08], [-4.9, 3.58, 32.08], [0.6, 1.55, 31.65], [-3.23, 8.29, 31.4], [-3.6, 10.39, 30.39], [-5.33, 7.96, 30.4], [1.66, 4.83, 30.35], [-4.04, 4.82, 30.3], [-0.66, 4.63, 30.33], [1.06, 7.09, 30.33], [-1.05, 6.72, 29.29], [-1.02, 2.69, 29.09], [-4.98, 3.56, 28.57], [-3.17, 6.12, 28.56], [-4.92, 7.59, 28.16], [-3.18, 10.05, 28.1], [0.71, 3.36, 27.61], [2.69, 6.19, 27.62], [-3.24, 4.24, 27.15], [0.55, 5.59, 26.93], [0.56, 7.67, 25.82], [-1.43, 4.9, 25.82], [-0.96, 2.63, 26.16]], "largest_force_eV_per_A": 0.121}, "notes_on_the_results": {"warnings": ["PdS's bare levels, and so the dipole, are those of its partly filled plane, and may be far from a real surface's. So may the line-up, where the crystals hardly bond.", "The joined cell has rearranged, moving an atom of Cl in TlCl by 2.7 Å, and another search could end elsewhere.", "The crystals have begun to react or mix, and the values include that. These atoms have lost at least half of their shortest bonds to their own crystal, and are bonded to the other: 1 Tl of TlCl (from Cl to Pd).", "The comparison with measurements had no search of the whole zone, and took every spin–orbit shift from r²SCAN, so it doesn't test how the edges of TlCl and PdS are found here."]}, "run_times": ["structure search with the learned potential PET-MAD and D3 (122 atoms): 251 s on 16 vCPUs (AMD EPYC).", "r²SCAN+rVV10 potentials and edges of a bulk crystal in our DFT code, 2 runs (2 to 16 atoms): 4 to 8 s each on 16 vCPUs (AMD EPYC, Intel Xeon).", "HSE06 band edges of a bulk crystal in our DFT code, 2 runs (2 to 16 atoms): 4 to 10 s each on 16 vCPUs (AMD EPYC).", "r²SCAN+rVV10 relaxation of a slab in our DFT code, 3 runs (42 to 122 atoms): 45 to 951 s each on 16 vCPUs (AMD EPYC).", "r²SCAN+rVV10 single point of a slab in our DFT code, 3 runs (42 to 122 atoms): 12 to 105 s each on 16 vCPUs (AMD EPYC).", "HSE06 band edges of TlCl, at listed points and over the zone, in our DFT code (2 atoms): 6 s on 16 vCPUs (AMD EPYC).", "HSE06 band edges of TlCl over the zone, without and with spin–orbit coupling, each started from r²SCAN, in our DFT code (2 atoms): 19 s on 16 vCPUs (Intel Xeon).", "HSE06 band edges of PdS, at listed points and over the zone, in our DFT code (16 atoms): 17 s on 16 vCPUs (AMD EPYC).", "HSE06 band edges of PdS over the zone, without and with spin–orbit coupling, each started from r²SCAN, in our DFT code (16 atoms): 140 s on 16 vCPUs (Intel Xeon)."]}